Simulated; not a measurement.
{"film": "amorphous In–Ga–Zn oxide (In:Ga:Zn = 1:3:2)", "defect": "two H in an oxygen vacancy", "series": "Pairs of H in oxygen vacancies in amorphous In–Ga–Zn oxide (In:Ga:Zn = 1:3:2), from site to site", "method": "Plane-wave PAW DFT in our DFT code, at the one k-point (¼, ¼, ¼) and at the film's own fixed lattice. r²SCAN found the structures, with the middle of a smooth cutoff at 330 eV in the searches and then at 540 eV. HSE06, DD-PBE0 and HISS are single points at those structures, at 510 eV. DD-PBE0 has 1/ε∞ = 0.294 of exact exchange, by the film's calculated ε∞, and HISS is a double range-separated hybrid. An even number of electrons was relaxed without spin, and then tested for a lower magnetic state in r²SCAN, but in the hybrids only at saddles with a narrow gap. \"HSE06, relaxed\" is no single point, but has each structure converged again in HSE06. At each charge DFT relaxed starting structures about the site, and for a full shell that stayed there a learned potential proposed more. The lowest form at the site was taken, which needn't be the lowest in the cell. Where hops were searched, it then settled, step by step, into any lower minimum that it reaches with its electrons kept, either over less than 0.2 eV or, if that minimum is no hop away, by a way no higher than its lowest hop. Values are for the settled form unless they say otherwise. At charge 0 only forms with both H on metals were searched, and others may lie lower. At +2, which was searched less widely, the pair is H₂, or one H on metal with a hydroxyl near it. A hop moves an O or H by over 1.5 Å to another site, or changes what an H is bonded to. It keeps any trapped electrons at every minimum and saddle on its way, and in r²SCAN has a barrier back of at least 0.15 eV. Its barrier is r²SCAN's highest saddle over the start, with no zero-point energy or correction for images. Where it has several, those within 0.1 eV of that one were tested too, and some lower ones, as where its prefactor is large. Its rate adds the waiting time over any of them that lengthens the wait by a quarter or more in some method. An untested one may still be the slowest. A rate is along that one way, and counts no time in any minimum but the start. A hop's end may fall further. A single hop may be undone, so these aren't the activation energies of diffusion. Climbing-image nudged elastic bands (NEBs) ran towards the likeliest neighbouring minima. A saddle was sought at each hump, and any that converged was relaxed down both sides, until saddles, or NEBs with no hump, joined the two ends, or a few rounds had run. The lowest hops found are given, with each sort of end in turn. Rates are from harmonic transition-state theory with quantum modes and no thermal expansion, times Skodje and Truhlar's tunnelling factor for a parabolic barrier. A prefactor is one saddle's rate divided by exp(−barrier/kT), so it includes the zero-point energy, which the barrier leaves out. Every method's rate has r²SCAN's prefactor, in which any other mode within 15 cm⁻¹ of zero counts as 15. The modes are the whole cell's, at the lower cutoff. Structures and charges are r²SCAN's. In, Ga and Zn count as bonded to O within 2.65, 2.35 and 2.5 Å, and to H within 2.45, 2.2 and 2.25. A bond to O is broken or made if it passes that by 0.15 Å on both sides. Coordinates are in Å from the O, the vacant site, the H or the middle of two H.", "film's_making": "The film is modelled by 8 cubic, periodic and stoichiometric cells of 168 atoms, with no surface and no hydrogen of their own. A learned potential cooled each from a melt, at 10 K/ps from 1,900 to 700 K, at no pressure. r²SCAN relaxed the cells to zero pressure, though a cube keeps a shear stress of about 1 GPa, and aged them: it put a vacancy (neutral, and +2) or a proton at each O, or a hydride beside each metal atom, relaxed, undid that and relaxed again, and kept any form that was over 0.04 eV lower with no O–O or metal–metal bond. A wider search can still find lower ones. A sputtered or ALD film isn't made so, and its structure may differ.", "known_errors": "At 34 sites r²SCAN's search was repeated with twice the effort and another seed. Of their 50 lowest barriers, 37 stayed within 0.05 eV. The rest moved by a median of 24%, and three several-fold, mostly as the defect began in another form. At the full cutoff and with opposite finite differences, 12 hops' r²SCAN prefactors moved by 0.08 of a decade (root mean square; 20%), but the harmonic approximation itself wasn't tested. Converged again in cells eight times as large, in r²SCAN at the lower cutoff, 61 barriers moved by 0.10 eV (root mean square; 12% of their mean), and most where the defect rearranges the film widely. Nine more had saddles whose filled level lay over r²SCAN's conduction edge or within 0.3 eV of it, and at least four of those ionised. Even with their electrons kept at the defect, the nine fell by 25% on average (17% in HSE06 at those structures), and two by over 75%. At the same structures, 31 r²SCAN barriers differed in VASP by 0.05 eV (root mean square; 6%). Against the RPA at the same structures, 36 barriers of defects with H were on average 12% lower in r²SCAN, and 7 to 8% in HSE06 and DD-PBE0, while HISS's scattered by 12%. For 24 of bare vacancies, the root mean square difference was 5% in HSE06 and DD-PBE0, 10% in r²SCAN and 14% in HISS.", "lab_check": "We found no measured barrier or rate that is known to be this defect's, so these values are unchecked. Models of films' anneals and transistors' drift that were built on like calculations have missed their tests against measurements.", "cell": {"atoms": "In12 Ga36 Zn24 O96", "side_Å": 12.78, "film's_density_g/cm³": 5.48}, "site": "cell 3, site 142 (In2GaZn), an O that was chosen at random, apart from its cell's others", "charges": [{"charge": "0", "start": {"vacant_O_site_in_the_perfect_film": {"its_metals_(and_how_many_O_each_has)": "Ga at 1.85 Å (4 O), In at 2.06 Å (5 O), In at 2.12 Å (5 O), Zn at 2.47 Å (5 O)", "Bader_charge_e": -1.31, "electron's_potential_energy_over_the_mean_at_O_eV": -0.04}, "hydrogen_is": "two H on metals", "hydrogen": [{"nearest_O_Å": 2.361, "its_metals": "In at 1.79 Å (3 O), In at 1.79 Å (5 O)", "other_H_Å": 2.305, "Bader_charge_e": -0.4}, {"nearest_O_Å": 2.659, "its_metals": "Ga at 1.64 Å (3 O), In at 1.99 Å (3 O)", "other_H_Å": 2.305, "Bader_charge_e": -0.45}]}, "search": "61 relaxations at neighbouring places, 29 NEBs and 30 saddles", "ionising": "It can give electrons to the conduction band, as it becomes one H on metal and a hydroxyl. In r²SCAN the lowest such way found has its top 1.05 eV over the start. That is only an upper bound, and has no rate, since the band lies well over its true edge at this k-point.", "hops": [{"hop": "H moves among the metals", "saddles_on_the_way": 1, "H_moves_Å": [1.52, 1.86], "film's_change": {"furthest_move": "O by 0.87 Å", "move_over_0.5_Å": "1 O and 1 Zn", "bonds_broken": "2 Zn–O", "bonds_made": "2 In–O, 1 Ga–O and 1 Zn–O"}, "saddle": {"its_unstable_mode_moves_most": "H", "hydrogen": [{"nearest_O_Å": 2.525, "its_metals": "Ga at 1.69 Å (3 O), In at 1.85 Å (4 O)", "other_H_Å": 2.458, "Bader_charge_e": -0.44}, {"nearest_O_Å": 2.446, "its_metals": "Zn at 1.78 Å (4 O), In at 2.10 Å (4 O), In at 2.18 Å (4 O)", "other_H_Å": 2.458, "Bader_charge_e": -0.49}], "atoms_within_3.5_Å_of_the_moving_H_xyz": "H 0.00 0.00 0.00; Zn -1.74 0.05 0.39; In 1.40 0.37 1.52; In -0.47 0.79 -1.97; O 1.38 2.00 0.24; H 0.54 -1.16 2.10; O -0.86 1.47 1.80; O -1.82 -0.72 -1.51; O 1.33 -0.07 -2.30; Ga -0.37 -2.33 1.28; O -2.04 -1.62 1.32; Ga -0.18 2.93 0.69; O -0.12 -3.09 -0.35; O -0.90 2.77 -1.13; O -3.21 1.23 -0.18", "imaginary_wavenumber_cm⁻¹": 47}, "end": {"hydrogen_is": "two H on metals", "hydrogen": [{"nearest_O_Å": 2.642, "its_metals": "Ga at 1.67 Å (3 O), In at 1.80 Å (5 O)", "other_H_Å": 2.382, "Bader_charge_e": -0.43}, {"nearest_O_Å": 2.378, "its_metals": "Zn at 1.64 Å (3 O), In at 1.96 Å (4 O)", "other_H_Å": 2.382, "Bader_charge_e": -0.44}]}, "end_over_the_start_eV": {"r²SCAN": 0.65, "HSE06": 0.87, "DD-PBE0": 0.98, "HISS": 1.26}, "barrier_eV": {"r²SCAN": 0.81, "HSE06": 0.93, "DD-PBE0": 0.97}, "barrier's_range_across_methods": {"eV": 0.3, "percent_of_their_mean": 31}, "zero-point_change_eV": -0.06, "rates": {"100 °C": {"prefactor_THz": 20.0, "log10_of_the_rate_per_second": {"r²SCAN": 2.3, "HSE06": 0.8, "DD-PBE0": 0.2, "HISS": -1.7}, "range_in_decades": 4.0, "H's_rate_over_D's": 1.3}, "250 °C": {"prefactor_THz": 14.0, "log10_of_the_rate_per_second": {"r²SCAN": 5.3, "HSE06": 4.2, "DD-PBE0": 3.8, "HISS": 2.5}, "range_in_decades": 2.9, "H's_rate_over_D's": 1.2}, "400 °C": {"prefactor_THz": 11.0, "log10_of_the_rate_per_second": {"r²SCAN": 7.0, "HSE06": 6.1, "DD-PBE0": 5.8, "HISS": 4.8}, "range_in_decades": 2.2, "H's_rate_over_D's": 1.2}}, "notes": ["In DD-PBE0 and HISS there is little or no barrier back, so the end wouldn't last."]}, {"hop": "from two H on metals to one H on metal and a hydroxyl", "saddles_on_the_way": 3, "H_moves_Å": [2.44, 0.31], "film's_change": {"furthest_move": "In by 1.80 Å", "move_over_0.5_Å": "2 In and 2 O", "bonds_broken": "4 In–O and 1 Zn–O", "bonds_made": "5 In–O"}, "saddle": {"its_unstable_mode_moves_most": "H", "hydrogen": [{"nearest_O_Å": 1.612, "its_metals": "In at 1.75 Å (3 O)", "other_H_Å": 2.798, "Bader_charge_e": -0.01}, {"nearest_O_Å": 2.628, "its_metals": "Ga at 1.65 Å (3 O), In at 1.91 Å (4 O)", "other_H_Å": 2.798, "Bader_charge_e": -0.47}], "atoms_within_3.5_Å_of_the_moving_H_xyz": "H 0.00 0.00 0.00; O 1.09 -0.38 1.12; In -1.52 0.86 -0.17; Ga 1.18 1.44 1.45; O 1.26 2.30 -0.12; Ga 0.17 -1.46 2.30; O -1.53 -0.41 2.29; H -0.45 -0.31 -2.74; O -0.98 -2.80 -1.09; O 2.42 0.25 -2.08; O -0.30 2.12 2.44; O -3.30 -0.13 0.23; Ga -1.27 -1.72 -2.54", "imaginary_wavenumber_cm⁻¹": 539}, "end": {"hydrogen_is": "one H on metal and a hydroxyl", "hydrogen": [{"nearest_O_Å": 0.97, "next_O_Å": 2.75, "between_those_O_Å": 3.47, "nearest_O's_metals": "Ga at 1.93 Å (4 O), Ga at 1.97 Å (5 O)", "other_H_Å": 3.407, "Bader_charge_e": 0.57}, {"nearest_O_Å": 2.68, "its_metals": "Ga at 1.65 Å (3 O), In at 1.91 Å (4 O)", "other_H_Å": 3.407, "Bader_charge_e": -0.48}], "trapped_electrons": {"of_the_highest_filled_level": "In with 3 O has 37% (and gains 1.04 e)"}}, "end_over_the_start_eV": {"r²SCAN": -0.09, "HSE06": -0.07, "DD-PBE0": -0.01, "HISS": 0.12}, "barrier_eV": {"r²SCAN": 0.83, "HSE06": 0.92, "DD-PBE0": 0.96, "HISS": 1.02}, "barrier's_range_across_methods": {"eV": 0.19, "percent_of_their_mean": 20}, "zero-point_change_eV": -0.06, "rates": {"100 °C": {"prefactor_THz": 440.0, "log10_of_the_rate_per_second": {"r²SCAN": 3.4, "HSE06": 2.2, "DD-PBE0": 1.7, "HISS": 0.8}, "range_in_decades": 2.5, "H's_rate_over_D's": 2.0}, "250 °C": {"prefactor_THz": 300.0, "log10_of_the_rate_per_second": {"r²SCAN": 6.4, "HSE06": 5.6, "DD-PBE0": 5.2, "HISS": 4.6}, "range_in_decades": 1.8, "H's_rate_over_D's": 1.7}, "400 °C": {"prefactor_THz": 250.0, "log10_of_the_rate_per_second": {"r²SCAN": 8.1, "HSE06": 7.5, "DD-PBE0": 7.2, "HISS": 6.7}, "range_in_decades": 1.4, "H's_rate_over_D's": 1.5}}, "notes": ["At the end, in r²SCAN, the highest filled level lies over the conduction edge or within 0.3 eV of it, so in a larger cell the band may take its electrons."]}, {"hop": "from two H on metals to H₂", "saddles_on_the_way": 4, "H_moves_Å": [3.81, 5.06], "film's_change": {"furthest_move": "In by 1.39 Å", "move_over_0.5_Å": "2 In, 7 O, 1 Zn and 1 Ga", "bonds_broken": "2 In–O, 2 Ga–O and 1 Zn–O", "bonds_made": "5 In–O, 1 Ga–O and 1 Zn–O"}, "saddle": {"its_unstable_mode_moves_most": "H", "hydrogen": [{"nearest_O_Å": 2.555, "its_metals": "In at 1.75 Å (5 O)", "other_H_Å": 1.102, "Bader_charge_e": -0.29}, {"nearest_O_Å": 2.668, "its_metals": "Ga at 1.77 Å (3 O), In at 1.91 Å (3 O)", "other_H_Å": 1.102, "Bader_charge_e": -0.27}], "imaginary_wavenumber_cm⁻¹": 545}, "end": {"hydrogen_is": "H₂", "hydrogen": [{"nearest_O_Å": 2.32, "other_H_Å": 0.749, "Bader_charge_e": 0.06}, {"nearest_O_Å": 2.488, "other_H_Å": 0.749, "Bader_charge_e": -0.07}], "trapped_electrons": {"of_the_highest_filled_level": "In with 3 O has 21% (and gains 0.71 e), Ga with 3 O has 15% (and gains 0.49 e)", "closest_of_those_metals": "In–Ga at 2.64 Å, against 3.45 in the perfect film"}}, "end_over_the_start_eV": {"r²SCAN": -0.68, "HSE06": -0.59, "DD-PBE0": -0.55, "HISS": -0.49}, "barrier_eV": {"r²SCAN": 1.05, "HSE06": 1.15, "DD-PBE0": 1.18, "HISS": 1.19}, "barrier's_range_across_methods": {"eV": 0.13, "percent_of_their_mean": 11}, "zero-point_change_eV": -0.05, "rates": {"100 °C": {"prefactor_THz": 13.0, "log10_of_the_rate_per_second": {"r²SCAN": -1.1, "HSE06": -2.5, "DD-PBE0": -2.8, "HISS": -2.9}, "range_in_decades": 1.8, "H's_rate_over_D's": 2.1}, "250 °C": {"prefactor_THz": 8.8, "log10_of_the_rate_per_second": {"r²SCAN": 2.8, "HSE06": 1.8, "DD-PBE0": 1.6, "HISS": 1.5}, "range_in_decades": 1.3, "H's_rate_over_D's": 1.7}, "400 °C": {"prefactor_THz": 7.5, "log10_of_the_rate_per_second": {"r²SCAN": 5.0, "HSE06": 4.2, "DD-PBE0": 4.0, "HISS": 4.0}, "range_in_decades": 1.0, "H's_rate_over_D's": 1.5}}}], "notes": ["At the start, relaxing in HSE06 led to another structure, with a move of 0.6 Å, so that has no value."]}], "note_on_the_runs": "A run of rough relaxations has up to four, with the time of all and the steps of the longest.", "run_times": ["rough r²SCAN relaxations of a search, in our DFT code, 16 runs (169 atoms): 327 to 1,182 s each on 8 vCPUs (AMD EPYC, Intel Xeon).", "rough r²SCAN bands, with their saddles and descents, in our DFT code, 29 runs (169 atoms): 99 to 3,845 s each on 8 vCPUs (AMD EPYC, Intel Xeon).", "r²SCAN saddle search and single point, in our DFT code, 4 runs (169 atoms): 298 to 421 s each on 8 vCPUs (AMD EPYC).", "single points in HSE06, DD-PBE0, HISS, with the search for lower states, in our DFT code, 6 runs (169 atoms): 37 to 48 s each on one H200.", "HSE06 saddle search and single point, in our DFT code, 3 runs (169 atoms): 26 to 38 s each on one H200.", "r²SCAN relaxation and single point, in our DFT code, 3 runs (169 atoms): 230 to 325 s each on 8 vCPUs (AMD EPYC).", "HSE06 relaxation and single point, in our DFT code, 3 runs (169 atoms): 29 to 34 s each on one H200.", "the whole cell's rough r²SCAN force constants, by finite differences, in our DFT code, 4 runs (169 atoms): 169 to 192 s each on one H200."]}